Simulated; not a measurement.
{"material": "amorphous Al₆₄Si₃₆ oxide", "family": "silicate, aluminate and oxynitride glasses", "design": {"Al": 64, "Mg": 0, "Sr": 0, "La": 0, "Y": 0, "Sc": 0, "Ta": 0, "Ti": 0, "nitrogen": 0}, "nominal_atomic_percent": {"Al": 23.88, "Si": 13.43, "O": 62.69}, "method": "One small cell of this glass, which a learned potential quenched from the melt. r²SCAN in the DFT code relaxed the atoms without spin, in a cell whose volume the potential had set, and HSE06 was run on the result. A gap lies between a cell's highest filled and lowest empty levels at Γ, so tail and defect states count. The formation energy is from the elements' crystals and O₂ and N₂ molecules, with no correction. The quench is many orders of magnitude faster than any real melt's, and the glass has no hydrogen or pores, so a deposited film may be denser or lighter. This composition may crystallise or unmix when it is really melted.", "check_against_measurements": "None of these values has been checked against measurements.", "atoms_in_the_cell": {"Al": 18, "O": 49, "Si": 11}, "shows_crystalline_order": false, "formation_energy_ev_per_atom": -3.001, "r2scan_gap_ev": 4.215, "hse06_gap_ev": 5.344, "relaxation": {"converged": true, "steps": 5, "energy_change_ev": -0.061, "largest_force_left_ev_per_angstrom": 0.07}, "structure_from_the_learned_potential": {"cubic_cell_side_angstrom": 10.022, "positions_angstrom": {"Al": [[6.478, 2.867, 4.411], [6.821, 9.536, 7.661], [1.566, 7.496, 1.732], [7.451, 1.272, 2.336], [7.597, 0.176, 0.124], [6.085, 7.229, 9.788], [0.449, 2.613, 4.447], [4.77, 1.085, 3.359], [2.687, 4.009, 5.665], [4.42, 1.344, 6.151], [5.972, 4.633, 6.528], [4.426, 3.605, 2.293], [4.343, 6.225, 1.68], [6.309, 2.181, 7.953], [3.536, 8.663, 3.925], [7.344, 4.448, 1.781], [2.297, 9.859, 9.577], [1.528, 4.492, 2.47]], "O": [[7.471, 9.429, 1.903], [9.308, 3.889, 4.549], [3.235, 7.457, 2.428], [9.217, 9.069, 4.462], [1.956, 5.444, 9.095], [8.847, 1.206, 1.114], [3.203, 4.774, 1.971], [5.425, 0.462, 7.249], [7.571, 0.981, 8.485], [0.853, 6.001, 2.112], [2.071, 7.993, 9.884], [6.53, 1.1, 3.893], [0.671, 3.129, 1.801], [5.753, 2.682, 6.208], [4.981, 2.432, 9.118], [0.612, 1.789, 5.968], [1.472, 4.804, 6.595], [1.857, 9.052, 4.201], [3.026, 2.415, 6.544], [6.749, 8.788, 9.292], [1.907, 3.65, 4.101], [1.175, 2.949, 8.363], [3.246, 7.151, 7.528], [1.415, 0.784, 0.693], [0.435, 8.772, 2.084], [7.001, 3.926, 7.881], [5.876, 7.347, 1.566], [8.003, 3.864, 0.301], [6.303, 1.179, 0.876], [4.136, 4.983, 5.928], [0.336, 1.116, 3.251], [7.652, 8.661, 6.48], [4.138, 1.944, 1.72], [4.918, 9.368, 2.817], [6.85, 7.979, 4.021], [5.589, 4.8, 1.752], [1.888, 0.42, 7.974], [8.676, 6.524, 5.228], [4.312, 6.585, 9.858], [4.152, 7.553, 5.095], [9.449, 4.948, 8.335], [5.741, 6.34, 7.046], [3.997, 0.042, 9.918], [4.761, 2.94, 3.87], [8.08, 5.577, 2.848], [3.912, 0.458, 4.747], [6.919, 4.543, 5.01], [7.283, 6.119, 9.354], [7.368, 2.995, 2.793]], "Si": [[8.354, 5.173, 4.367], [8.099, 8.056, 5.076], [0.369, 1.59, 1.547], [4.292, 6.633, 6.366], [1.583, 1.811, 7.251], [0.461, 9.413, 3.548], [7.976, 4.734, 8.988], [2.869, 6.781, 9.047], [0.975, 4.558, 8.095], [6.327, 8.524, 2.612], [4.777, 1.374, 0.281]]}}, "structure_relaxed_by_dft": {"cubic_cell_side_angstrom": 10.022, "positions_angstrom": {"Al": [[6.472, 2.882, 4.402], [6.82, 9.546, 7.638], [1.554, 7.481, 1.722], [7.443, 1.286, 2.336], [7.575, 0.169, 0.107], [6.083, 7.223, 9.781], [0.455, 2.616, 4.462], [4.786, 1.082, 3.375], [2.69, 4.013, 5.658], [4.404, 1.347, 6.167], [5.979, 4.638, 6.533], [4.427, 3.608, 2.296], [4.342, 6.218, 1.682], [6.312, 2.18, 7.968], [3.532, 8.658, 3.942], [7.369, 4.454, 1.777], [2.3, 9.854, 9.57], [1.515, 4.488, 2.443]], "O": [[7.469, 9.423, 1.89], [9.31, 3.887, 4.545], [3.22, 7.443, 2.437], [9.223, 9.06, 4.464], [1.937, 5.456, 9.093], [8.839, 1.204, 1.104], [3.198, 4.77, 1.969], [5.413, 0.478, 7.268], [7.584, 0.971, 8.475], [0.837, 5.985, 2.056], [2.073, 7.997, 9.874], [6.541, 1.1, 3.899], [0.653, 3.125, 1.782], [5.756, 2.682, 6.218], [4.985, 2.449, 9.123], [0.604, 1.798, 5.983], [1.47, 4.802, 6.59], [1.861, 9.063, 4.219], [3.019, 2.429, 6.552], [6.735, 8.784, 9.267], [1.904, 3.646, 4.094], [1.164, 2.949, 8.374], [3.254, 7.16, 7.531], [1.415, 0.794, 0.677], [0.445, 8.761, 2.092], [7.006, 3.934, 7.888], [5.875, 7.344, 1.565], [8.021, 3.842, 0.298], [6.302, 1.186, 0.866], [4.139, 4.988, 5.944], [0.323, 1.112, 3.25], [7.637, 8.658, 6.461], [4.148, 1.939, 1.731], [4.92, 9.362, 2.835], [6.859, 7.973, 4.012], [5.6, 4.799, 1.76], [1.915, 0.423, 7.966], [8.679, 6.521, 5.227], [4.304, 6.573, 9.855], [4.171, 7.55, 5.11], [9.447, 4.952, 8.334], [5.747, 6.35, 7.054], [3.993, 0.055, 9.918], [4.758, 2.934, 3.87], [8.098, 5.585, 2.845], [3.92, 0.464, 4.756], [6.917, 4.548, 5.008], [7.287, 6.107, 9.4], [7.365, 3.003, 2.792]], "Si": [[8.36, 5.178, 4.362], [8.106, 8.047, 5.069], [0.358, 1.58, 1.543], [4.298, 6.63, 6.378], [1.579, 1.818, 7.261], [0.474, 9.41, 3.555], [7.984, 4.729, 9.001], [2.861, 6.779, 9.044], [0.97, 4.554, 8.091], [6.329, 8.522, 2.606], [4.774, 1.386, 0.286]]}}, "run_times": ["a learned potential's quench at 7 K/ps in LAMMPS, 4 melts to a run, 4 runs (402 atoms): 3,605 to 5,080 s each on 4 vCPUs (AMD EPYC).", "a learned potential's quench of 6 small cells in LAMMPS (83 atoms): 325 s on 4 vCPUs (AMD EPYC).", "r²SCAN relaxation, 6 runs (78 to 83 atoms): 15 to 25 s each on 16 vCPUs (AMD EPYC).", "r²SCAN single point, 6 runs (78 to 83 atoms): 5 to 13 s each on 16 vCPUs (AMD EPYC, Intel Xeon).", "HSE06 single point, 6 runs (78 to 83 atoms): 17 to 30 s each on 16 vCPUs (AMD EPYC, Intel Xeon)."]}